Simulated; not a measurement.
{"formula": "La6PtBr10", "space_group": "P-1", "property": "orbital make-up of the electronic states", "method": {"name": "r²SCAN+rVV10, with Löwdin's projections of the states", "program": "our DFT code", "known_error": "In our tests on 61 crystals, our DFT code and VASP agreed within 0.05 eV on a centre and 1 point on a share nine times in ten, but another choice of orbitals often changes a share by 10 to 60% of itself, and typically moves a centre by 0.1 eV, or by 0.3 for an early metal's d and 0.7 for a metal's p."}, "notes": ["Our DFT code projects the states on free atoms' orbitals, made orthogonal by Löwdin's method, and our own script averages over energy, so counts and shares are approximate.", "A shell's centre is the mean energy of the middle 80% of its filled states, over all its element's atoms, and its marks are the means around their 10% and 90% points. Its count includes its share of the bonds, so a formally empty shell has one too.", "Energies are from the valence-band top, and states are counted down to −12 eV, or −17 for La 5d and Br 4p. A shell may have gaps between its marks, so its centre is a mean and needn't be a level. Weight in a distant band can pull a mark far out, and the centre too.", "The shares of the highest filled and the lowest empty state are means over any states that are degenerate with them. Those within 0.3 eV can differ, since a flatter band nearby can outweigh that state.", "The rest of the states lies in shells that aren't named, such as most elements' outer s, or in no orbital, as between the atoms. Most metals' empty p shells aren't projected on, so their neighbours' counts and shares take in part of that weight.", "The d shell of La is wide enough to take in part of the neighbours' states, so its weight in the filled states can be too high.", "The f shell of La is empty in the free atom, so its count is mixed in from other states, and its weight in the filled states depends much on the projection.", "r²SCAN puts the empty f levels of La too low, so their share of the lowest empty states can be too high.", "These states are calculated without spin–orbit coupling, which would split Br 4p and Pt 5d."], "caution": "The crystal's structure or ground state is in some doubt; see the notes after the results.", "values": {"filled_shells": {"La 5d": {"electrons_per_atom": 1.8, "centre_eV": -3.23, "lower_mark_eV": -6.6, "upper_mark_eV": -0.2}, "La 4f": {"electrons_per_atom": 0.2, "centre_eV": -3.16, "lower_mark_eV": -5.5, "upper_mark_eV": -0.2}, "Pt 5d": {"electrons_per_atom": 8.5, "centre_eV": -3.82, "lower_mark_eV": -4.1, "upper_mark_eV": -3.7}, "Br 4p": {"electrons_per_atom": 5.3, "centre_eV": -5.19, "lower_mark_eV": -6.2, "upper_mark_eV": -4.1}}, "shares_within_0.3_eV_of_the_valence_band_top_percent": {"La 5d": 71, "La 4f": 7, "Br 4p": 5, "the rest": 17}, "shares_within_0.3_eV_of_the_conduction_band_bottom_percent": {"La 5d": 65, "La 4f": 19, "Pt 5d": 4, "Br 4p": 4, "the rest": 7}, "shares_of_the_highest_filled_state_percent": {"La 5d": 61, "La 4f": 10, "Br 4p": 7, "the rest": 21}, "shares_of_the_lowest_empty_state_percent": {"La 5d": 70, "La 4f": 12, "Pt 5d": 9, "Br 4p": 2, "the rest": 6}}, "structure": {"cell": {"a": 7.821, "b": 9.889, "c": 9.338, "alpha": 119.69, "beta": 99.64, "gamma": 106.03}, "sites": [["La", "2i", -0.0023, 0.6551, 0.8419], ["La", "2i", 0.1267, 0.0417, 0.7515], ["La", "2i", 0.3924, 0.1751, 0.2488], ["Pt", "1a", 0, 0, 0], ["Br", "2i", 0.1328, 0.3891, 0.8814], ["Br", "2i", 0.1603, 0.7016, 0.5756], ["Br", "2i", 0.2698, 0.035, 0.4567], ["Br", "2i", 0.4387, 0.5165, 0.317], ["Br", "2i", 0.4435, 0.8311, 0.0467]], "relaxed_in": "r²SCAN+rVV10", "starting_structure": "a guess, made by putting other elements into a known structure and scaling its cell"}, "ground_state": {"method": "r²SCAN+rVV10", "program": "our DFT code", "energy_above_hull_meV_per_atom": 19, "magnetic_order": "none"}, "notes_on_the_results": {"notes": ["The remaining notes are on the crystal's structure and ground state.", "The crystal's relaxation moved far from the starting structure.", "In r²SCAN+rVV10, a gap as narrow as this crystal's is often half the real one, or less."]}, "run_times": {"this_property": ["Our DFT code, r²SCAN+rVV10 single point with density of states (17 atoms, 80 k-points, 392-point k-mesh for the density of states): 3.1 min on 16 vCPUs (Intel Xeon)."]}}